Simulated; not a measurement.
{"subject": "Diffusion of Pt along the coincidence interface of Cu(111) with Si-terminated 3C-SiC(111)", "series": ["Solutes and the host's own atoms diffusing along the coincidence interface of Cu(111) with Si-terminated 3C-SiC(111), in which the moving element changes", "Diffusion of Pt along interfaces of Cu (fcc), in which the liner or cap changes"], "method": "Plane-wave PAW r²SCAN, at a cutoff of 570 eV, with no spin–orbit coupling, zero-point energy, tunnelling or entropy. The periodic cell has 163 sites and one defect, 9.1 Å from its images. Its size is fixed, as are the atoms at its second interface, 14.4 Å away through the Cu and 10.3 Å on the other side. The perfect crystal's cell has 108 sites, and meshes that are about as dense. A learned potential proposed the defect's forms and the hops between them, some of several atoms at once, from 4.5 Å into the Cu, where heights are negative, to 1.0 Å beyond the interface. The guest wasn't tried on the sites of the SiC or inside that, where it may lie lower. An optimiser of ours then relaxed on r²SCAN's forces the forms that might be lowest, and the forms and saddles of the lowest routes, aiming at 0.03 eV/Å, on 6 k-points and with a Gaussian smearing of 0.25 eV. Those runs had no spin. It passed by those of the host's hops that the potential, corrected by the case's DFT results, put about 0.3 eV or more under their route's top. Hops in which atoms pass from site to site in a ring round the cell were left out. Each relaxed hop was traced from end to end, in steps that move no atom by more than about 1 Å, so a short one may have no points but its ends and its top. No frequencies were calculated. Each energy is a single point on 34 k-points, with a search for lower electronic states, extrapolated from a smearing of 0.15 eV. There the program solves a few k-points and interpolates to the rest, and the search's trials take a coarser mesh. The other methods are such single points on r²SCAN's deciding structures, on 34 k-points, scaled to their own volume of Cu: PBEsol (390 eV, lengths × 0.9964) and RPBE (390 eV, lengths × 1.0269). Lengths, charges and moments are r²SCAN's. A route is a chain of hops that carries Pt on without end, at least partly along the named direction, and its migration barrier is its highest point over that defect's lowest form. A guest and its vacancy or extra atom travel together, within about half the cell's width, so routes on which they part are left out. Each activation energy counts from the lowest state in its own cell, so where the interface binds the mover it can have a higher one than the crystal and still carry more. An activation energy adds the cost of forming that defect from the lowest state of Pt in the same cell, with the host's atoms taken from or given to the perfect crystal.", "known_errors": "In random cases without a gap, a second search, twice as hard and on another potential, changed the easiest direction's value by 0.03 eV on average (2% of the mean value), and by over 0.1 eV in 4 of 32, and the other direction's by 0.02 eV on average (1% of the mean value), and by over 0.1 eV in 3 of 32. In tests, mostly of metals' grain boundaries, a new search in a cell of about twice the area changed the easiest direction's value by 0.15 eV on average (8% of the mean value), and by over 0.1 eV in 7 of 12, and the other direction's by 0.13 eV on average (6% of the mean value), and by over 0.1 eV in 3 of 11. One ordered boundary or interface at 0 K isn't a real one, which is more disordered and has many routes.", "lab_check": "This sort missed its lab check, of activation energies along wires' interfaces. Differences between liners or caps were off by 0.39 eV, or 128% of their measured size. Real liners and caps are often amorphous, and ours are crystals.", "clean_interface": {"method": "r²SCAN", "surface_cells_of_wire_and_partner": [13, 9], "angle_between_their_shortest_lattice_vectors_deg": 13.9, "wire_strain_percent": 0, "partner_principal_strains_percent": [-1.4, -1.4], "wire_thickness_A": 14.4, "partner_thickness_A": 10.3, "wire_atoms_in_a_full_layer": 13, "wire_atoms_added_at_the_interface": 0, "wires_outer_layers": [{"atoms": 13, "spacing_from_the_partners_first_layer_A": 2.2}], "pairs_across_the_interface": {"Cu-C": {"shortest_A": 2.81}, "Cu-Si": {"shortest_A": 2.33, "within_2.92_A": {"pairs_per_nm2": 26.4, "mean_A": 2.55}}}, "work_of_separation_J_m2": 3.3, "work_of_parting_one_layer_within_the_wire_J_m2": 2.95, "found_by": "learned potentials' searches over translations and the number of the wire's atoms, with the lowest forms relaxed in r²SCAN. The orientation and termination were chosen, and the interface was kept sharp."}, "in_the_perfect_crystal": [{"defect": "Pt on a site", "searched": {"PET-MAD": {"starts": 5, "forms": 1}, "r²SCAN": {"forms": 1}}, "forms": [{"form": "A", "Pt": {"neighbours_A": {"Cu": [2.57, 2.57, 2.57, 2.57, 2.57, 2.57, 2.57, 2.57, 2.57, 2.57, 2.57, 2.58]}, "next_atom_beyond_those_A": 3.58, "Voronoi_volume_A3": 12.1, "from_the_nearest_Cu_site_A": 0.0, "Bader_charge_e": -0.74}, "over_the_lowest_form_eV": {"r²SCAN": 0.0}}], "lowest_form_over_the_lowest_state_of_Pt_here_eV": {"r²SCAN": 0.0, "PBEsol": 0.0, "RPBE": 0.0}}, {"defect": "Pt in place of Cu, with one Cu vacancy", "searched": {"PET-MAD": {"starts": 20, "forms": 6, "paths": 8}, "r²SCAN": {"forms": 6, "paths": 1}}, "forms": [{"form": "A", "Pt": {"neighbours_A": {"Cu": [2.56, 2.56, 2.57, 2.57, 2.57, 2.57, 2.57, 2.57, 2.58, 2.58, 2.58, 2.58]}, "next_atom_beyond_those_A": 3.58, "Voronoi_volume_A3": 12.0, "from_the_nearest_Cu_site_A": 0.02, "Bader_charge_e": -0.75}, "emptiest_Cu_site_before_it_was_emptied": {"neighbours_A": {"Cu": [2.53, 2.53, 2.53, 2.53, 2.53, 2.53, 2.53, 2.53, 2.53, 2.53, 2.53, 2.53]}, "next_atom_beyond_those_A": 3.58, "Voronoi_volume_A3": 11.4}, "nearest_atom_to_that_site_now_A": 2.5, "Pt_to_that_A": 3.56, "over_the_lowest_form_eV": {"r²SCAN": 0.0}}, {"form": "B", "Pt": {"neighbours_A": {"Cu": [2.54, 2.54, 2.54, 2.54, 2.56, 2.57, 2.59, 2.59, 2.59, 2.59, 2.6]}, "next_atom_beyond_those_A": 3.51, "Voronoi_volume_A3": 13.0, "from_the_nearest_Cu_site_A": 0.06, "Bader_charge_e": -0.71}, "emptiest_Cu_site_before_it_was_emptied": {"neighbours_A": {"Cu": [2.53, 2.53, 2.53, 2.53, 2.53, 2.53, 2.53, 2.53, 2.53, 2.53, 2.53, 2.53]}, "next_atom_beyond_those_A": 3.58, "Voronoi_volume_A3": 11.4}, "nearest_atom_to_that_site_now_A": 2.46, "Pt_to_that_A": 2.46, "over_the_lowest_form_eV": {"r²SCAN": 0.0}}, {"form": "C", "Pt": {"neighbours_A": {"Cu": [2.57, 2.57, 2.57, 2.57, 2.58, 2.58, 2.58, 2.58, 2.58, 2.58, 2.58, 2.58]}, "next_atom_beyond_those_A": 3.58, "Voronoi_volume_A3": 12.1, "from_the_nearest_Cu_site_A": 0.01, "Bader_charge_e": -0.74}, "emptiest_Cu_site_before_it_was_emptied": {"neighbours_A": {"Cu": [2.53, 2.53, 2.53, 2.53, 2.53, 2.53, 2.53, 2.53, 2.53, 2.53, 2.53, 2.53]}, "next_atom_beyond_those_A": 3.58, "Voronoi_volume_A3": 11.4}, "nearest_atom_to_that_site_now_A": 2.48, "Pt_to_that_A": 6.68, "over_the_lowest_form_eV": {"r²SCAN": 0.02}}, {"form": "D", "Pt": {"neighbours_A": {"Cu": [2.57, 2.57, 2.57, 2.57, 2.58, 2.58, 2.58, 2.58, 2.58, 2.58, 2.58, 2.58]}, "next_atom_beyond_those_A": 3.57, "Voronoi_volume_A3": 12.1, "from_the_nearest_Cu_site_A": 0.01, "Bader_charge_e": -0.74}, "emptiest_Cu_site_before_it_was_emptied": {"neighbours_A": {"Cu": [2.53, 2.53, 2.53, 2.53, 2.53, 2.53, 2.53, 2.53, 2.53, 2.53, 2.53, 2.53]}, "next_atom_beyond_those_A": 3.58, "Voronoi_volume_A3": 11.4}, "nearest_atom_to_that_site_now_A": 2.49, "Pt_to_that_A": 5.65, "over_the_lowest_form_eV": {"r²SCAN": 0.04}}], "lowest_form_over_the_lowest_state_of_Pt_here_eV": {"r²SCAN": 1.12, "PBEsol": 1.22, "RPBE": 0.96}, "main_hops": [{"hop": 1, "between_forms": ["B", "B"], "atoms_that_move_A": [["Pt", 2.4]], "Pt_at_the_top": {"neighbours_A": {"Cu": [2.43, 2.43, 2.43, 2.43, 2.72, 2.72, 2.72, 2.72]}, "next_atom_beyond_those_A": 3.3, "Voronoi_volume_A3": 15.0, "Bader_charge_e": -0.6}, "top_over_its_two_ends_eV": {"r²SCAN": [1.19, 1.19]}, "top_over_the_lowest_form_eV": {"r²SCAN": 1.19}}], "lowest_route_in_any_direction": {"hops_in_a_repeat": 5, "repeat_A": 2.53, "highest_hop": 1, "migration_barrier_eV": {"r²SCAN": 1.19, "PBEsol": 1.21, "RPBE": 1.09}}}, {"defect": "Pt as an interstitial, or on a site beside an interstitial Cu atom", "not_calculated": "The learned potential put this defect's forms, and any routes that it found, over 1 eV above another's."}], "at_the_interface": [{"defect": "Pt on a site", "searched": {"PET-MAD": {"starts": 26, "forms": 10}, "r²SCAN": {"forms": 5}}, "forms": [{"form": "A", "Pt": {"height_A": -1.21, "neighbours_A": {"Si": [2.33], "Cu": [2.56, 2.56, 2.56, 2.57, 2.57, 2.57, 2.57, 2.57, 2.57]}, "next_atom_beyond_those_A": 3.46, "Voronoi_volume_A3": 12.6, "from_the_nearest_Cu_site_A": 0.02, "Bader_charge_e": -1.16}, "over_the_lowest_form_eV": {"r²SCAN": 0.0}}], "lowest_form_over_the_lowest_state_of_Pt_here_eV": {"r²SCAN": 0.0, "PBEsol": 0.0, "RPBE": 0.0}}, {"defect": "Pt in place of Cu, with one Cu vacancy", "searched": {"PET-MAD": {"starts": 240, "forms": 209, "paths": 272}, "r²SCAN": {"forms": 21, "paths": 14, "further_tops_looked_at": 8}}, "forms": [{"form": "A", "Pt": {"height_A": -1.2, "neighbours_A": {"Si": [2.32], "Cu": [2.56, 2.56, 2.57, 2.57, 2.57, 2.57, 2.57, 2.58, 2.61]}, "next_atom_beyond_those_A": 3.44, "Voronoi_volume_A3": 12.6, "from_the_nearest_Cu_site_A": 0.06, "Bader_charge_e": -1.15}, "emptiest_Cu_site_before_it_was_emptied": {"height_A": -1.07, "neighbours_A": {"Cu": [2.47, 2.51, 2.51, 2.54, 2.55, 2.56, 2.57, 2.57, 2.58], "Si": [2.6, 2.74]}, "next_atom_beyond_those_A": 3.11, "Voronoi_volume_A3": 12.4}, "nearest_atom_to_that_site_now_A": 2.43, "Pt_to_that_A": 4.34, "over_the_lowest_form_eV": {"r²SCAN": 0.0}}, {"form": "B", "Pt": {"height_A": -1.27, "neighbours_A": {"Si": [2.34], "Cu": [2.52, 2.53, 2.54, 2.54, 2.56, 2.57, 2.61, 2.63]}, "next_atom_beyond_those_A": 3.42, "Voronoi_volume_A3": 13.6, "from_the_nearest_Cu_site_A": 0.08, "Bader_charge_e": -1.11}, "emptiest_Cu_site_before_it_was_emptied": {"height_A": -3.24, "neighbours_A": {"Cu": [2.49, 2.49, 2.51, 2.51, 2.52, 2.52, 2.52, 2.52, 2.54, 2.54, 2.55, 2.57]}, "next_atom_beyond_those_A": 3.52, "Voronoi_volume_A3": 11.4}, "nearest_atom_to_that_site_now_A": 2.42, "Pt_to_that_A": 2.42, "over_the_lowest_form_eV": {"r²SCAN": 0.07}}, {"form": "C", "Pt": {"height_A": -1.23, "neighbours_A": {"Si": [2.33], "Cu": [2.56, 2.56, 2.56, 2.57, 2.57, 2.57, 2.57, 2.58, 2.58]}, "next_atom_beyond_those_A": 3.46, "Voronoi_volume_A3": 12.6, "from_the_nearest_Cu_site_A": 0.02, "Bader_charge_e": -1.15}, "emptiest_Cu_site_before_it_was_emptied": {"height_A": -3.16, "neighbours_A": {"Cu": [2.51, 2.52, 2.52, 2.52, 2.52, 2.52, 2.53, 2.55, 2.55, 2.56, 2.6, 2.62]}, "next_atom_beyond_those_A": 3.48, "Voronoi_volume_A3": 11.6}, "nearest_atom_to_that_site_now_A": 2.44, "Pt_to_that_A": 4.33, "over_the_lowest_form_eV": {"r²SCAN": 0.09}}, {"form": "D", "Pt": {"height_A": -0.84, "neighbours_A": {"Si": [2.53, 2.63, 2.66], "Cu": [2.54, 2.58, 2.59, 2.64, 2.65, 2.72, 2.73, 2.8], "C": [2.72]}, "next_atom_beyond_those_A": 3.6, "Voronoi_volume_A3": 13.8, "from_the_nearest_Cu_site_A": 0.37, "Bader_charge_e": -0.9}, "emptiest_Cu_site_before_it_was_emptied": {"height_A": -1.14, "neighbours_A": {"Si": [2.38], "Cu": [2.47, 2.5, 2.52, 2.52, 2.53, 2.54, 2.54, 2.57, 2.58]}, "next_atom_beyond_those_A": 3.06, "Voronoi_volume_A3": 12.3}, "nearest_atom_to_that_site_now_A": 2.24, "Pt_to_that_A": 2.24, "over_the_lowest_form_eV": {"r²SCAN": 0.22}}, {"form": "E", "Pt": {"height_A": -1.15, "neighbours_A": {"Si": [2.34], "Cu": [2.54, 2.54, 2.55, 2.57, 2.58, 2.58, 2.59, 2.65]}, "next_atom_beyond_those_A": 3.18, "Voronoi_volume_A3": 14.1, "from_the_nearest_Cu_site_A": 0.16, "Bader_charge_e": -1.07}, "emptiest_Cu_site_before_it_was_emptied": {"height_A": -1.0, "neighbours_A": {"Cu": [2.47, 2.52, 2.52, 2.54, 2.56, 2.58, 2.6, 2.62, 2.62], "Si": [2.57, 2.69, 3.07], "C": [2.81]}, "next_atom_beyond_those_A": 3.63, "Voronoi_volume_A3": 12.4}, "nearest_atom_to_that_site_now_A": 2.37, "Pt_to_that_A": 2.4, "over_the_lowest_form_eV": {"r²SCAN": 0.25}}], "lowest_form_over_the_lowest_state_of_Pt_here_eV": {"r²SCAN": 1.0, "PBEsol": 1.13, "RPBE": 0.91}, "main_hops": [{"hop": 1, "between_forms": ["one that isn't listed", "one that isn't listed"], "atoms_that_move_A": [["Pt", 2.28]], "Pt_at_the_top": {"height_A": -1.18, "neighbours_A": {"Si": [2.32], "Cu": [2.42, 2.43, 2.46, 2.65, 2.68]}, "next_atom_beyond_those_A": 3.19, "Voronoi_volume_A3": 15.9, "Bader_charge_e": -1.03}, "top_over_the_lowest_form_eV": {"r²SCAN": 1.06}}, {"hop": 2, "between_forms": ["one that isn't listed", "one that isn't listed"], "atoms_that_move_A": [["Cu", 2.77]], "Cu_at_the_top": {"height_A": -1.09, "neighbours_A": {"Cu": [2.25, 2.38, 2.7, 2.72], "Si": [2.44], "Pt": [2.46]}, "next_atom_beyond_those_A": 2.93, "Voronoi_volume_A3": 15.5, "Bader_charge_e": 0.09}, "top_over_the_lowest_form_eV": {"r²SCAN": 1.07}}, {"hop": 3, "between_forms": ["one that isn't listed", "one that isn't listed"], "atoms_that_move_A": [["Pt", 2.28]], "Pt_at_the_top": {"height_A": -1.17, "neighbours_A": {"Si": [2.32], "Cu": [2.4, 2.43, 2.48, 2.67, 2.71]}, "next_atom_beyond_those_A": 3.11, "Voronoi_volume_A3": 15.8, "Bader_charge_e": -1.01}, "top_over_the_lowest_form_eV": {"r²SCAN": 1.08}}, {"hop": 4, "between_forms": ["D", "E"], "atoms_that_move_A": [["Pt", 2.09]], "Pt_at_the_top": {"height_A": -1.07, "neighbours_A": {"Si": [2.35], "Cu": [2.4, 2.48, 2.49, 2.69, 2.76]}, "next_atom_beyond_those_A": 3.0, "Voronoi_volume_A3": 15.7, "Bader_charge_e": -0.96}, "top_over_its_two_ends_eV": {"r²SCAN": [0.91, 0.88]}, "top_over_the_lowest_form_eV": {"r²SCAN": 1.13}}], "lowest_route_along_[-101]": {"hops_in_a_repeat": 20, "repeat_A": {"[-101]": 6.32, "[1-21]": 6.57}, "highest_hop": 4, "migration_barrier_eV": {"r²SCAN": 1.13, "PBEsol": 1.11, "RPBE": 1.0}}, "lowest_route_along_[1-21]": {"hops_in_a_repeat": 20, "repeat_A": {"[-101]": 6.32, "[1-21]": 6.57}, "highest_hop": 4, "migration_barrier_eV": {"r²SCAN": 1.13, "PBEsol": 1.11, "RPBE": 1.0}}}, {"defect": "Pt as an interstitial, or on a site beside an interstitial Cu atom", "not_calculated": "The learned potential put this defect's forms, and any routes that it found, over 1 eV above another's."}], "result": {"in the perfect crystal": {"carried_in_r²SCAN_by": "Pt in place of Cu, with one Cu vacancy", "activation_energy_eV": {"r²SCAN": 2.31, "PBEsol": 2.43, "RPBE": 2.05}}, "along [-101]": {"carried_in_r²SCAN_by": "Pt in place of Cu, with one Cu vacancy", "activation_energy_eV": {"r²SCAN": 2.14, "PBEsol": 2.24, "RPBE": 1.91}}, "along [1-21]": {"carried_in_r²SCAN_by": "Pt in place of Cu, with one Cu vacancy", "activation_energy_eV": {"r²SCAN": 2.14, "PBEsol": 2.24, "RPBE": 1.91}}, "segregation_energy_eV_negative_if_bound": {"r²SCAN": -0.5, "PBEsol": -0.43, "RPBE": -0.49}, "easiest_top_over_the_lowest_state_in_the_perfect_crystal_eV": {"r²SCAN": 1.64, "PBEsol": 1.82, "RPBE": 1.43}, "easiest_direction_less_the_perfect_crystal_eV": {"r²SCAN": -0.17, "PBEsol": -0.18, "RPBE": -0.14}, "agreement": "The methods agree on the sign. In r²SCAN, PBEsol and RPBE the activation energy is lower along the interface. They span 0.04 eV, or 22% of the largest.", "with_the_segregation_energy_counted": {"about": "That difference plus the segregation energy is the change in the activation energy of the flux of Pt, while it's dilute and in equilibrium with the perfect crystal. A strongly bound one soon fills its sites, and then gains less.", "easiest_direction_less_the_perfect_crystal_eV": {"r²SCAN": -0.67, "PBEsol": -0.61, "RPBE": -0.62}, "agreement": "The methods agree on the sign. In r²SCAN, PBEsol and RPBE that flux has a lower activation energy along the interface. They span 0.06 eV, or 9% of the largest."}, "log10_rates": {"about": "The common logarithm of (kT/h) exp(−E/kT), per second, with that activation energy as E. The prefactor is assumed, and entropies and correlation are left out, so it may be off by a few powers of ten.", "at_100_C": {"easiest direction": {"r²SCAN": -16.0, "PBEsol": -17.4, "RPBE": -12.9, "spread": 4.5}, "perfect crystal": {"r²SCAN": -18.3, "PBEsol": -19.9, "RPBE": -14.8, "spread": 5.1}}, "at_400_C": {"easiest direction": {"r²SCAN": -2.9, "PBEsol": -3.6, "RPBE": -1.2, "spread": 2.4}, "perfect crystal": {"r²SCAN": -4.1, "PBEsol": -5.0, "RPBE": -2.2, "spread": 2.8}}}}, "structures": {"of": "Pt in place of Cu, with one Cu vacancy, at the interface, relaxed in r²SCAN", "cell_A": [[8.8487, 2.1895, 0.0], [-6.3205, 6.5684, 0.0], [0.0, 0.0, 24.6907]], "interface_at_z_A": 12.35, "symbols": "Si Si Si Si Si Si Si Si Si C C C C C C C C C Cu Cu Cu Cu Cu Cu Cu Cu Cu Cu Cu Cu Cu Si Si Si Si Si Si Si Si Si C C C C C C C C C Si Si Si Si Si Si Si Si Si C C C C C C C C C Si Si Si Si Si Si Si Si Si C C C C C C C C C Cu Cu Cu Cu Cu Cu Cu Cu Cu Cu Cu Cu Cu Cu Cu Cu Cu Cu Cu Cu Cu Cu Cu Cu Cu Cu Cu Cu Cu Cu Cu Cu Cu Cu Cu Cu Cu Cu Cu Cu Cu Cu Cu Cu Cu Cu Cu Cu Cu Cu Cu Cu Cu Cu Cu Cu Cu Cu Cu Cu Cu Cu Cu Cu Cu Cu Cu Cu Cu Cu Cu Cu Cu Cu Cu Cu Pt", "lowest_form_A": [[-2.1, 2.19, 21.06], [-6.31, 6.56, 21.04], [0.85, 2.91, 21.06], [-4.21, 4.38, 21.06], [-3.35, 7.3, 21.06], [3.8, 3.65, 21.06], [-1.25, 5.11, 21.08], [5.92, 1.46, 21.06], [1.69, 5.83, 21.06], [-0.83, 3.4, 21.69], [1.28, 1.2, 21.67], [2.11, 4.13, 21.62], [-2.94, 5.59, 21.69], [4.23, 1.94, 21.62], [5.06, 4.87, 21.62], [0.01, 6.33, 21.69], [7.19, 2.69, 21.67], [2.94, 7.06, 21.67], [5.03, 4.46, 23.58], [3.69, 6.58, 23.55], [-6.31, 6.56, 23.5], [-1.25, 2.24, 23.5], [-2.57, 4.43, 23.49], [-3.74, 6.54, 23.5], [1.32, 2.08, 23.55], [-0.01, 4.31, 23.49], [-1.18, 6.58, 23.49], [3.9, 2.17, 23.58], [2.48, 4.3, 23.58], [1.23, 6.54, 23.5], [6.4, 2.28, 23.55], [2.94, 0.73, 13.47], [-1.3, 5.12, 13.4], [-0.43, 8.01, 13.45], [0.86, 2.91, 13.44], [1.71, 5.84, 13.44], [-6.31, 6.56, 13.47], [3.81, 3.65, 13.47], [-4.19, 4.37, 13.47], [6.75, 4.37, 13.44], [4.22, 1.94, 14.12], [0.0, 6.31, 14.08], [7.16, 2.67, 14.1], [2.12, 4.14, 14.1], [2.96, 7.05, 14.12], [1.27, 1.22, 14.13], [5.07, 4.86, 14.12], [-2.95, 5.6, 14.13], [-0.83, 3.42, 14.05], [-2.95, 5.6, 16.02], [-0.83, 3.41, 15.98], [0.01, 6.32, 15.99], [1.27, 1.22, 16.01], [2.12, 4.13, 16.01], [2.96, 7.05, 16.01], [4.22, 1.94, 16.02], [5.07, 4.86, 16.02], [7.16, 2.67, 16.0], [-1.67, 6.81, 16.63], [0.43, 4.62, 16.62], [1.27, 7.53, 16.62], [2.53, 2.43, 16.64], [3.38, 5.35, 16.63], [-4.63, 6.08, 16.64], [5.49, 3.16, 16.64], [-2.52, 3.89, 16.63], [-0.42, 1.7, 16.62], [-2.52, 3.89, 18.53], [-0.42, 1.7, 18.52], [0.43, 4.62, 18.53], [-4.63, 6.08, 18.52], [2.54, 2.43, 18.53], [3.38, 5.35, 18.53], [-1.67, 6.81, 18.53], [5.49, 3.16, 18.53], [1.27, 7.54, 18.52], [-1.25, 5.11, 19.17], [0.85, 2.91, 19.15], [1.69, 5.84, 19.15], [-3.36, 7.29, 19.15], [3.8, 3.65, 19.15], [-4.21, 4.38, 19.15], [-0.41, 8.02, 19.16], [-2.09, 2.19, 19.15], [-6.32, 6.57, 19.14], [6.32, 3.67, 0.91], [5.05, 5.87, 0.9], [-5.04, 5.86, 0.9], [-0.0, 1.46, 0.9], [-1.27, 3.65, 0.88], [-2.5, 5.86, 0.88], [2.56, 1.46, 0.91], [1.26, 3.62, 0.9], [0.02, 5.82, 0.88], [5.1, 1.46, 0.9], [3.8, 3.65, 0.92], [2.53, 5.82, 0.91], [1.29, 8.02, 0.9], [7.6, 2.92, 2.96], [-2.52, 2.93, 2.97], [-3.77, 5.12, 2.96], [1.29, 0.74, 2.97], [0.01, 2.92, 2.97], [-1.24, 5.11, 2.96], [-2.49, 7.3, 2.97], [2.55, 2.92, 2.97], [1.28, 5.1, 2.97], [0.03, 7.29, 2.96], [5.08, 2.92, 2.97], [3.81, 5.12, 2.97], [2.55, 7.3, 2.97], [-2.5, 4.39, 5.04], [-3.76, 6.58, 5.02], [1.29, 2.19, 5.03], [0.02, 4.38, 5.05], [-1.23, 6.57, 5.04], [3.83, 2.19, 5.03], [2.55, 4.37, 5.03], [1.29, 6.56, 5.03], [6.35, 2.19, 5.02], [5.08, 4.39, 5.03], [3.82, 6.57, 5.03], [-6.29, 6.57, 5.02], [-1.25, 2.2, 5.03], [-1.25, 3.66, 7.12], [-2.49, 5.85, 7.12], [2.58, 1.48, 7.08], [1.3, 3.64, 7.11], [0.04, 5.83, 7.13], [5.1, 1.47, 7.1], [3.82, 3.65, 7.1], [2.56, 5.82, 7.09], [1.3, 8.03, 7.06], [6.33, 3.67, 7.08], [5.07, 5.85, 7.11], [-5.02, 5.84, 7.06], [0.03, 1.47, 7.06], [0.02, 2.93, 9.16], [-1.21, 5.1, 9.23], [-2.45, 7.32, 9.17], [2.58, 2.93, 9.18], [1.3, 5.06, 9.2], [0.06, 7.28, 9.16], [5.09, 2.94, 9.17], [3.82, 5.1, 9.18], [2.57, 7.27, 9.07], [7.58, 2.95, 9.07], [-2.52, 2.95, 9.18], [-3.75, 5.14, 9.16], [1.34, 0.76, 9.06], [1.25, 2.3, 11.2], [-1.19, 6.54, 11.3], [3.83, 2.23, 11.35], [2.56, 4.39, 11.36], [1.34, 6.48, 11.18], [6.32, 2.14, 11.22], [5.11, 4.4, 11.36], [3.89, 6.58, 11.22], [-1.28, 2.23, 11.2], [-2.46, 4.43, 11.29], [-3.7, 6.66, 11.2], [-6.27, 6.59, 11.14]], "top_of_the_easiest_route_A": [[-2.1, 2.19, 21.06], [-6.31, 6.56, 21.04], [0.85, 2.91, 21.06], [-4.21, 4.38, 21.06], [-3.35, 7.3, 21.06], [3.8, 3.65, 21.06], [-1.25, 5.11, 21.08], [5.92, 1.46, 21.06], [1.69, 5.83, 21.06], [-0.83, 3.4, 21.69], [1.28, 1.2, 21.67], [2.11, 4.13, 21.62], [-2.94, 5.59, 21.69], [4.23, 1.94, 21.62], [5.06, 4.87, 21.62], [0.01, 6.33, 21.69], [7.19, 2.69, 21.67], [2.94, 7.06, 21.67], [5.03, 4.46, 23.58], [3.69, 6.58, 23.55], [-6.31, 6.56, 23.5], [-1.25, 2.24, 23.5], [-2.57, 4.43, 23.49], [-3.74, 6.54, 23.5], [1.32, 2.08, 23.55], [-0.01, 4.31, 23.49], [-1.18, 6.58, 23.49], [3.9, 2.17, 23.58], [2.48, 4.3, 23.58], [1.23, 6.54, 23.5], [6.4, 2.28, 23.55], [2.93, 0.74, 13.45], [-1.26, 5.11, 13.44], [-0.45, 8.06, 13.46], [0.85, 2.95, 13.45], [1.71, 5.87, 13.44], [-6.32, 6.58, 13.43], [3.83, 3.65, 13.46], [-4.18, 4.38, 13.46], [6.75, 4.39, 13.45], [4.18, 1.95, 14.13], [0.01, 6.35, 14.08], [7.16, 2.68, 14.09], [2.13, 4.16, 14.09], [2.98, 7.07, 14.1], [1.25, 1.24, 14.11], [5.08, 4.87, 14.13], [-2.94, 5.61, 14.12], [-0.83, 3.42, 14.11], [-2.94, 5.6, 16.01], [-0.83, 3.42, 16.01], [0.01, 6.34, 15.99], [1.27, 1.23, 16.0], [2.12, 4.15, 16.0], [2.97, 7.06, 16.0], [4.21, 1.95, 16.02], [5.07, 4.87, 16.02], [7.17, 2.68, 15.99], [-1.67, 6.82, 16.64], [0.43, 4.63, 16.62], [1.28, 7.55, 16.62], [2.53, 2.44, 16.64], [3.38, 5.36, 16.63], [-4.62, 6.1, 16.63], [5.49, 3.16, 16.64], [-2.52, 3.9, 16.64], [-0.42, 1.71, 16.63], [-2.52, 3.9, 18.54], [-0.42, 1.71, 18.52], [0.43, 4.62, 18.53], [-4.62, 6.09, 18.52], [2.54, 2.44, 18.53], [3.38, 5.36, 18.53], [-1.67, 6.82, 18.54], [5.49, 3.16, 18.53], [1.27, 7.54, 18.52], [-1.25, 5.11, 19.17], [0.85, 2.92, 19.15], [1.69, 5.84, 19.15], [-3.36, 7.3, 19.15], [3.8, 3.65, 19.14], [-4.21, 4.39, 19.15], [-0.4, 8.03, 19.15], [-2.09, 2.19, 19.15], [-6.31, 6.57, 19.14], [6.32, 3.65, 0.91], [5.05, 5.86, 0.91], [-5.04, 5.84, 0.9], [-0.01, 1.44, 0.9], [-1.28, 3.64, 0.88], [-2.5, 5.84, 0.88], [2.56, 1.45, 0.91], [1.26, 3.61, 0.9], [0.02, 5.8, 0.88], [5.1, 1.44, 0.9], [3.8, 3.64, 0.92], [2.53, 5.81, 0.91], [1.29, 8.0, 0.9], [7.6, 2.89, 2.96], [-2.52, 2.9, 2.96], [-3.78, 5.1, 2.97], [1.28, 0.71, 2.97], [0.01, 2.9, 2.96], [-1.25, 5.08, 2.96], [-2.5, 7.27, 2.96], [2.54, 2.89, 2.98], [1.27, 5.08, 2.96], [0.02, 7.26, 2.96], [5.07, 2.89, 2.97], [3.8, 5.09, 2.97], [2.54, 7.28, 2.97], [-2.52, 4.35, 5.03], [-3.77, 6.54, 5.03], [1.28, 2.15, 5.04], [0.02, 4.34, 5.04], [-1.24, 6.53, 5.04], [3.81, 2.15, 5.03], [2.54, 4.34, 5.03], [1.28, 6.52, 5.03], [6.34, 2.15, 5.01], [5.07, 4.35, 5.01], [3.81, 6.54, 5.03], [-6.3, 6.53, 5.03], [-1.24, 2.16, 5.01], [-1.24, 3.6, 7.08], [-2.5, 5.79, 7.1], [2.56, 1.42, 7.11], [1.28, 3.59, 7.13], [0.02, 5.8, 7.13], [5.09, 1.42, 7.09], [3.79, 3.61, 7.08], [2.54, 5.78, 7.09], [1.27, 7.96, 7.07], [6.35, 3.62, 7.03], [5.06, 5.79, 7.1], [-5.03, 5.79, 7.08], [0.03, 1.4, 7.07], [0.01, 2.78, 9.17], [-1.24, 4.99, 9.14], [-2.45, 7.25, 9.17], [2.59, 2.84, 9.24], [1.27, 5.0, 9.19], [0.01, 7.26, 9.23], [5.09, 2.96, 9.02], [3.78, 5.06, 9.18], [2.54, 7.23, 9.11], [7.6, 2.83, 9.08], [-2.52, 2.87, 9.14], [-3.76, 5.07, 9.16], [1.31, 0.66, 9.13], [1.26, 2.04, 11.26], [-0.0, 4.07, 11.29], [-1.16, 6.12, 11.26], [2.48, 4.29, 11.38], [1.31, 6.49, 11.19], [4.92, 4.42, 11.36], [3.82, 6.6, 11.22], [-6.31, 6.51, 11.11], [-1.48, 1.9, 11.18], [-2.56, 4.21, 11.28], [-3.64, 6.62, 11.2], [5.12, 1.94, 11.28]]}, "run_times": ["search for forms and paths on the learned potential PET-MAD, 14 runs (107 to 163 atoms): 3 to 2,982 s each on 8 vCPUs (AMD EPYC, Intel Xeon).", "search for forms and paths on the learned potential PET-MAD, 2 runs (162 to 164 atoms): 2,115 to 10,946 s each on 16 vCPUs (AMD EPYC).", "force constants on the learned potential PET-MAD, from which DFT's optimiser starts, 14 runs (162 to 163 atoms): 48 to 230 s each on 8 vCPUs (AMD EPYC, Intel Xeon).", "r²SCAN relaxations of forms, paths and saddles in the DFT code, 17 runs (162 to 163 atoms): 18 to 117 s each on one H100.", "r²SCAN single point, with a search for lower electronic states, in the DFT code, 12 runs (107 to 163 atoms): 39 to 69 s each on one H100.", "PBEsol stresses of the perfect crystal, for its lattice, in the DFT code (1 atoms): 4 s on 16 vCPUs (AMD EPYC).", "PBEsol single point, with a search for lower electronic states, in the DFT code, 4 runs (162 to 163 atoms): 24 to 25 s each on one H100.", "RPBE stresses of the perfect crystal, for its lattice, in the DFT code (1 atoms): 5 s on 16 vCPUs (AMD EPYC).", "RPBE single point, with a search for lower electronic states, in the DFT code, 4 runs (162 to 163 atoms): 25 to 33 s each on one H100.", "PBEsol single point, with a search for lower electronic states, in the DFT code (163 atoms): 28 s on one H200.", "RPBE single point, with a search for lower electronic states, in the DFT code (163 atoms): 33 s on one H200.", "r²SCAN relaxations of forms, paths and saddles in the DFT code, 5 runs (107 to 108 atoms): 141 to 454 s each on 8 vCPUs (AMD EPYC).", "r²SCAN single point, with a search for lower electronic states, in the DFT code, 5 runs (107 to 108 atoms): 41 to 53 s each on one H200.", "PBEsol single point, with a search for lower electronic states, in the DFT code, 5 runs (107 to 108 atoms): 364 to 604 s each on 8 vCPUs (AMD EPYC, AMD EPYC 9755).", "RPBE single point, with a search for lower electronic states, in the DFT code, 5 runs (107 to 108 atoms): 389 to 653 s each on 8 vCPUs (AMD EPYC, AMD EPYC 9755).", "r²SCAN single point, with a search for lower electronic states, in the DFT code (108 atoms): 474 s on 16 vCPUs (AMD EPYC)."]}